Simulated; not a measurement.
{"series": "Ordered monolayers: R = phenyl; hydroxylated rutile SnO₂(110), with 4.7 terminal OH and 4.7 bridging OH per nm²; 3.11 molecules per nm²", "what_changes": "the head", "about": "These values are gathered from the members' own records, and the series may have further members that aren't given here. A pair of members is compared in the methods that have both. The methods disagree on it if two put it in opposite orders, each by more than any stated margin, and it's otherwise too close to tell if one is within that margin. Signs are counted likewise. A percentage is null where the mean size is within the margin. Agreement between methods doesn't show that they're right.", "quantities": [{"quantity": "the energy of the equation, per molecule, in eV", "methods_and_checks": ["Plane-wave PAW DFT in VASP 6.6.1, at 0 K with no vibrations. rev-vdW-DF2 relaxed the structures, and r²SCAN+rVV10, optB88-vdW and BEEF-vdW are single points on those. These calculations missed our marks against measured monolayers, as their changes of work function are off by 69 to 87%, mostly too negative, and their energies are unchecked. A second, harder search of 55 random layers found a packing over 0.1 eV lower for 3 of them, by up to 0.3 eV (16%). It moved their changes of work function, which depend strongly on the packing, by about 0.14 eV (12%) on average, and by up to 1.6 eV."], "members": [{"member": "O–H* + R–Si(OH)₃ → O–Si(OH)₂R* + H₂O", "note": "One of the face's O has moved by 0.9 Å under the layer, and the values include that change of the face.", "rev-vdW-DF2": -0.72, "r²SCAN+rVV10": -0.82, "optB88-vdW": -0.95, "BEEF-vdW": -0.32}, {"member": "O–H* + R–SiMe₂(NMe₂) → O–SiMe₂R* + HNMe₂", "note": "This layer is overcrowded: in rev-vdW-DF2 that of 2.33 per nm², at -0.88 eV a molecule, is lower even per area.", "rev-vdW-DF2": -0.35, "r²SCAN+rVV10": -0.42, "optB88-vdW": -0.61, "BEEF-vdW": -0.05}], "agreement": {"margin": 0.1, "all methods": {"on_each_member's_sign": {"agree": 1, "disagree": 0, "too_close_to_tell": 1}, "on_each_pair's_order": {"agree": 1, "disagree": 0}}, "r²SCAN+rVV10 against rev-vdW-DF2": {"on_each_member's_sign": {"agree": 2, "disagree": 0}, "on_each_pair's_order": {"agree": 1, "disagree": 0}, "mean_difference": -0.085, "mean_absolute_difference_as_percent_of_the_mean_size": 15.9, "mean_absolute_difference_in_changes_between_members_as_percent_of_their_mean_size": 8.1}, "optB88-vdW against rev-vdW-DF2": {"on_each_member's_sign": {"agree": 2, "disagree": 0}, "on_each_pair's_order": {"agree": 1, "disagree": 0}, "mean_difference": -0.245, "mean_absolute_difference_as_percent_of_the_mean_size": 45.8, "mean_absolute_difference_in_changes_between_members_as_percent_of_their_mean_size": 8.1}, "BEEF-vdW against rev-vdW-DF2": {"on_each_member's_sign": {"agree": 1, "disagree": 0, "too_close_to_tell": 1}, "on_each_pair's_order": {"agree": 1, "disagree": 0}, "mean_difference": 0.35, "mean_absolute_difference_as_percent_of_the_mean_size": 65.4, "mean_absolute_difference_in_changes_between_members_as_percent_of_their_mean_size": 27.0}}}, {"quantity": "the change of work function, in eV", "methods_and_checks": ["Plane-wave PAW DFT in VASP 6.6.1, at 0 K with no vibrations. rev-vdW-DF2 relaxed the structures, and r²SCAN+rVV10, optB88-vdW and BEEF-vdW are single points on those. These calculations missed our marks against measured monolayers, as their changes of work function are off by 69 to 87%, mostly too negative, and their energies are unchecked. A second, harder search of 55 random layers found a packing over 0.1 eV lower for 3 of them, by up to 0.3 eV (16%). It moved their changes of work function, which depend strongly on the packing, by about 0.14 eV (12%) on average, and by up to 1.6 eV."], "members": [{"member": "O–H* + R–Si(OH)₃ → O–Si(OH)₂R* + H₂O", "note": "One of the face's O has moved by 0.9 Å under the layer, and the values include that change of the face.", "rev-vdW-DF2": 0.32, "r²SCAN+rVV10": 0.38, "optB88-vdW": 0.33, "BEEF-vdW": 0.33}, {"member": "O–H* + R–SiMe₂(NMe₂) → O–SiMe₂R* + HNMe₂", "note": "This layer is overcrowded: in rev-vdW-DF2 that of 2.33 per nm², at -0.88 eV a molecule, is lower even per area.", "rev-vdW-DF2": -0.35, "r²SCAN+rVV10": -0.32, "optB88-vdW": -0.35, "BEEF-vdW": -0.33}], "agreement": {"margin": 0.3, "all methods": {"on_each_member's_sign": {"agree": 2, "disagree": 0}, "on_each_pair's_order": {"agree": 1, "disagree": 0}}, "r²SCAN+rVV10 against rev-vdW-DF2": {"on_each_member's_sign": {"agree": 2, "disagree": 0}, "on_each_pair's_order": {"agree": 1, "disagree": 0}, "mean_difference": 0.045, "mean_absolute_difference_as_percent_of_the_mean_size": 13.4, "mean_absolute_difference_in_changes_between_members_as_percent_of_their_mean_size": 4.5}, "optB88-vdW against rev-vdW-DF2": {"on_each_member's_sign": {"agree": 2, "disagree": 0}, "on_each_pair's_order": {"agree": 1, "disagree": 0}, "mean_difference": 0.005, "mean_absolute_difference_as_percent_of_the_mean_size": 1.5, "mean_absolute_difference_in_changes_between_members_as_percent_of_their_mean_size": 1.5}, "BEEF-vdW against rev-vdW-DF2": {"on_each_member's_sign": {"agree": 2, "disagree": 0}, "on_each_pair's_order": {"agree": 1, "disagree": 0}, "mean_difference": 0.015, "mean_absolute_difference_as_percent_of_the_mean_size": 4.5, "mean_absolute_difference_in_changes_between_members_as_percent_of_their_mean_size": 1.5}}}]}